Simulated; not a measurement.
{"formula": "La3Ni2Rh4", "space_group": "P-1", "property": "plasma frequency and Fermi velocity", "method": {"name": "r²SCAN", "program": "The DFT code and BoltzTraP2 26.3.1", "known_error": "In our tests on 28 metals, its plasma frequencies missed the measured ones by 13% in the median and were mostly too high, most of all in the magnets Fe and FeSn, at 1.7 and 2.6 times the measured."}, "notes": ["BoltzTraP2 interpolated the bands from 7346 irreducible k-points. The sums over the Fermi surface are at 300 K, without spin–orbit coupling. The plasma frequency is Drude's, unscreened. All electrons are taken to have one mean free path λ, which isn't calculated. Correlations that make electrons heavier are left out."], "structure": {"cell": {"a": 5.195, "b": 5.246, "c": 13.27, "alpha": 87.78, "beta": 88.66, "gamma": 62.6}, "sites": [["La", "2i", 0.1557, 0.168, 0.2092], ["La", "2i", 0.168, 0.1718, 0.4571], ["La", "2i", 0.4939, 0.5121, 0.1239], ["Ni", "1a", 0, 0, 0], ["Ni", "1d", 0.5, 0, 0], ["Ni", "2i", 0.3392, 0.3295, 0.6674], ["Rh", "1c", 0, 0.5, 0], ["Rh", "1h", 0.5, 0.5, 0.5], ["Rh", "2i", 0.1597, 0.6707, 0.3317], ["Rh", "2i", 0.186, 0.1546, 0.8366], ["Rh", "2i", 0.3388, 0.8294, 0.6674]], "relaxed_in": "r²SCAN", "starting_structure": "a guess, made by putting other elements into another crystal's structure, and relaxing or resizing it with learned potentials"}, "values": {"plasma_frequency_eV": 2.63, "rms_fermi_velocity_1e5_m_per_s": 2.83, "resistivity_times_mean_free_path_1e-16_ohm_m2": 21.6, "lowest_plasma_frequency_eV": 2.37, "highest_plasma_frequency_eV": 2.81, "resistivity_times_mean_free_path_along_best_axis_1e-16_ohm_m2": 19.4, "resistivity_times_mean_free_path_along_worst_axis_1e-16_ohm_m2": 26.5}, "ground_state": {"method": "r²SCAN", "program": "dft", "energy_above_hull_meV_per_atom": 11, "magnetic_order": "none"}, "notes_on_the_results": {"notes": ["The plasma frequency is 2.81 eV at 32° from the normal to the ac plane, 2.68 at 14° from a and 2.37 at 11° from [1−11], with a root mean square of 2.63. On their own k-mesh, these sums have 0.59 states per eV and atom at the Fermi level.", "The resistivity times λ is 19.4 × 10⁻¹⁶ Ω m² at 28° from [1−10], 20.1 at 16° from a and 26.5 at 8° from [1−11], with a harmonic mean of 21.6."]}, "run_times": {"this_property": ["r²SCAN single point with band energies, 25 runs (18 atoms, 192 k-points): from 65 s (bands at 612 k-points) to 2.9 min (bands at 540 k-points) on 16 vCPUs, summing to 50 min.", "BoltzTraP2, band interpolation and Boltzmann transport, 4 runs (18 atoms, 11 bands): from 3 s (127 irreducible k-points) to 28 s (2,701 irreducible k-points) on 4 vCPUs (AMD EPYC), summing to 39 s.", "BoltzTraP2, band interpolation and Boltzmann transport (18 atoms, 11 bands, 7,346 irreducible k-points): 2.0 min on 32 vCPUs (AMD EPYC).", "Together these used 15 vCPU-hours."]}}